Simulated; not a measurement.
{"property": "nucleation of a metal on a surface: a small cluster, flat against heaped", "metal": "Co", "atoms": 5, "substrate": "monolayer WS₂", "series": ["Co clusters on monolayer WS₂, by the number of atoms", "Clusters of 5 atoms on monolayer WS₂, by the metal", "Clusters of 5 Co atoms, by the substrate"], "slab": "It's one free-standing layer. Its cell has 48 atoms.", "method": "Plane-wave PAW DFT, with a dipole correction, a 2×2 k-mesh and 0.03 eV of Gaussian smearing, from which the energies are extrapolated to none. r²SCAN+rVV10 (cutoff 510 eV) chose the structures. PBEsol (420 eV) and rev-vdW-DF2 (420 eV) relaxed those again wherever they give a value, with no wider search. Each of these has its own lattice constant. In the DFT code each final energy had a search for lower electronic states with collinear spins, which doesn't try every magnetic order. There is no spin–orbit, zero-point or thermal term, and no vibrations were calculated. The free atom is in each method's lowest state, which needn't be the real atom's.", "search": "The learned potentials PET-MAD-S v1.6.0 and PET-OMat-S v1.0.0 (with D3) and a third one relaxed 470 random, grown and altered starts, and any that split or came within 4.3 Å of its periodic image was dropped. r²SCAN+rVV10 at 450 eV on a 1×1 k-mesh shifted off Γ began to relax 21 of their low structures, and went on with 8, of which 2 had the full settings. A potential also chose some of the relaxations' steps, but every structure here ends on DFT's own forces (at most 0.06 eV/Å, or 0.08 in the other relaxed methods).", "definitions": "A cluster is heaped if an atom sits on top of others, or stands over 1.2 Å above one and clearly further from the slab, so an upright one counts. Any other is called flat, and can be tilted, puckered or even three-dimensional. Either may be a saddle. One under which a bond of the slab has parted counts apart, as reacted. Reactions, alloying and defects weren't searched for. But for their difference, the energies are of the lower of flat and heaped, and a positive binding is a gain.", "known_errors": "This method missed our own marks against measurements. In r²SCAN+rVV10, dimers' binding on metals had a median error of 47% (0.09 eV; always guessing the measured median gives 34%), too strong in 6 of 14, with the right sign in 10 of 11 changes over 0.1 eV. Lone atoms' binding, nearly all on metals, had a median error of 26% (0.53 eV; always guessing the measured median gives 15%), too strong in 21 of 26, with the right sign in 48 of 62 changes over 0.1 eV. Whether the flat cluster of six is the lower gave the observed wetting in 50 of 59 pairs, and wrongly said 'wets' in 9 and 'does not wet' in 0, while guessing that metals alone are wetted gets 50. No nitride, silica or passivated face was among these. A search of twice the effort from another seed, on 25 random pairs of this sort, ended over 0.1 eV lower for 8 of 129 structures and as much higher for 1 (by at most 1.2 eV, or 11% of that one's binding against free atoms). It found 6 forms that the first hadn't, and missed 3. With a denser mesh (and a metal one layer thicker) or a wider sheet, the binding per atom of 12 clusters of four against free atoms moved by at most 0.09 eV (2%). Heaped less flat moved by at most 0.11 eV (10% of its mean size), but for one case whose new search missed the lowest heap, by 2.0 eV.", "doubts": ["Some of these results are doubtful; see the notes after them."], "note": "Its flat form's atoms differ in height by 1.3 Å, so that form isn't a level layer.", "energies_eV": {"heaped less flat, for the whole cluster (positive if flat is lower)": {"r²SCAN+rVV10": -0.63, "PBEsol": -1.48, "rev-vdW-DF2": -1.11}, "binding per atom, against lone adatoms": {"r²SCAN+rVV10": 0.64, "PBEsol": 0.59, "rev-vdW-DF2": 0.64}, "binding of the last atom, against a lone adatom": {"r²SCAN+rVV10": 0.75, "PBEsol": 0.5, "rev-vdW-DF2": 0.68}, "energy per atom over the bulk metal": {"r²SCAN+rVV10": 2.11, "PBEsol": 2.06, "rev-vdW-DF2": 2.02}, "binding per atom, against free atoms": {"r²SCAN+rVV10": 2.79, "PBEsol": 3.75, "rev-vdW-DF2": 3.15}, "binding against two clusters, of 3 and 2 atoms": {"r²SCAN+rVV10": 1.54, "PBEsol": 0.7, "rev-vdW-DF2": 1.19}}, "agreement_on_the_sign": {"heaped less flat, for the whole cluster (positive if flat is lower)": "all 3 methods agree", "binding per atom, against lone adatoms": "all 3 methods agree"}, "structures_in_r²SCAN+rVV10": {"surface_cell_ang": [[12.68, 0.0], [6.34, 10.98]], "flat": {"shape": "three-dimensional", "raised_atoms": 0, "distances_between_neighbours_ang": [2.27, 2.3, 2.32, 2.42, 2.43, 2.55, 2.59], "each_atom's_nearest_in_the_slab_ang": ["S 2.33", "S 2.30", "S 2.06, S 2.10, S 2.20", "S 2.20", "S 2.22"], "heights_over_the_clean_slab's_highest_atom_but_H_ang": [2.3, 2.02, 1.01, 2.07, 2.04], "largest_move_of_a_slab_atom_but_H_ang": 0.08, "bader_charge_e": 1.09, "atoms'_Hirshfeld_moments_muB": [2.1, 2.1, 0.8, 2.0, 2.1], "moment_of_the_cell_muB": 9.0, "highest_filled_and_lowest_empty_level_on_the_mesh_from_the_vacuum_eV": [-4.4, -3.87], "binding_within_the_cluster_lifted_off_and_frozen_eV": 9.45, "binding_of_that_frozen_cluster_to_the_slab_eV": 3.84, "distance_to_its_periodic_image_ang": 8.6, "atoms_from_its_middle_ang": ["Co 0.60 0.26 0.41", "Co -1.54 0.97 0.13", "Co 0.43 2.29 -0.88", "Co -0.87 -1.49 0.18", "Co 1.38 -2.02 0.15"], "nearest_slab_atoms_ang": ["S 0.59 0.52 -1.90", "S -1.09 3.37 -1.84", "S 2.12 3.33 -1.83", "S -1.05 -2.15 -1.91", "S 2.15 -2.16 -1.92", "S -2.58 0.61 -1.89", "W 0.53 2.41 -3.48"]}, "heaped": {"shape": "three-dimensional", "raised_atoms": 1, "distances_between_neighbours_ang": [2.3, 2.38, 2.39, 2.39, 2.42, 2.42, 2.7, 2.7, 2.75], "each_atom's_nearest_in_the_slab_ang": ["S 2.12, S 2.13, S 2.32", "S 2.07, S 2.07, S 2.34", "S 3.51", "S 2.12, S 2.13, S 2.32", "S 2.56"], "heights_over_the_clean_slab's_highest_atom_but_H_ang": [1.14, 1.09, 2.95, 1.14, 2.48], "largest_move_of_a_slab_atom_but_H_ang": 0.09, "bader_charge_e": 1.24, "atoms'_Hirshfeld_moments_muB": [1.2, 1.0, 2.1, 1.2, 2.0], "moment_of_the_cell_muB": 7.0, "highest_filled_and_lowest_empty_level_on_the_mesh_from_the_vacuum_eV": [-4.24, -3.68], "binding_within_the_cluster_lifted_off_and_frozen_eV": 9.99, "binding_of_that_frozen_cluster_to_the_slab_eV": 3.94, "distance_to_its_periodic_image_ang": 9.7, "atoms_from_its_middle_ang": ["Co 0.39 -1.36 -0.62", "Co 1.71 0.99 -0.67", "Co 0.42 0.24 1.19", "Co -0.99 1.02 -0.62", "Co -1.53 -0.88 0.72"], "nearest_slab_atoms_ang": ["S 0.39 2.15 -1.76", "S 2.06 -0.74 -1.76", "S -1.25 -0.72 -1.82", "S 0.40 -3.41 -1.70", "S -2.76 2.05 -1.70", "S 3.53 2.04 -1.70", "W 1.99 1.15 -3.36", "W 0.40 -1.62 -3.37", "W -1.20 1.16 -3.37"]}}, "lone_adatom": {"binding_against_the_free_atom_eV": {"r²SCAN+rVV10": 2.14, "PBEsol": 3.17, "rev-vdW-DF2": 2.5}, "in_r²SCAN+rVV10": {"each_atom's_nearest_in_the_slab_ang": ["S 2.09, S 2.09, S 2.16"], "heights_over_the_clean_slab's_highest_atom_but_H_ang": [0.98], "largest_move_of_a_slab_atom_but_H_ang": 0.1, "bader_charge_e": 0.5, "atoms'_Hirshfeld_moments_muB": [1.1], "moment_of_the_cell_muB": 1.0, "highest_filled_and_lowest_empty_level_on_the_mesh_from_the_vacuum_eV": [-4.67, -4.01]}}, "free_atom's_unpaired_electrons": {"r²SCAN+rVV10": 3.0, "PBEsol": 3.0, "rev-vdW-DF2": 3.0, "HSE06+D3(BJ)": 3.0}, "bulk_metal_cohesive_energy_eV": {"r²SCAN+rVV10": 4.89, "PBEsol": 5.82, "rev-vdW-DF2": 5.17}, "fcc_Co_over_the_hcp_that_is_the_reference_eV": {"r²SCAN+rVV10": -0.04, "PBEsol": 0.02, "rev-vdW-DF2": 0.02}, "clean_slab_in_r²SCAN+rVV10": {"band_edges_from_the_vacuum_on_a_3x3_mesh_through_Gamma_eV": [-5.95, -3.98]}, "other_runs": "Those of the lone adatom, the clean slab and the other references are in this pair's record of two atoms, and each smaller cluster's in its own.", "notes_on_the_results": {"doubts": ["With 2 and 3 Co a reacted structure lies lower in r²SCAN+rVV10, so the intact ones that the energies use are only metastable."]}, "run_times": ["relaxations with a learned potential, and not DFT, 5 runs (53 atoms): 1 to 28 s each on one shared H100.", "search for a cluster's structures on the learned potential PET-MAD-S v1.6.0 (53 atoms): 169 s on 8 vCPUs (Intel Xeon).", "search for a cluster's structures on the learned potential PET-OMat-S v1.0.0 (53 atoms): 170 s on 8 vCPUs (Intel Xeon).", "r²SCAN+rVV10 points of a first look at a cluster, in the DFT code, 11 runs (53 atoms): 101 to 484 s each on 8 vCPUs (AMD EPYC, Intel Xeon).", "r²SCAN+rVV10 points of a first look at a cluster (first steps chosen on PET-MAD-S v1.6.0, corrected to them), in the DFT code, 6 runs (53 atoms): 81 to 292 s each on 8 vCPUs (AMD EPYC, Intel Xeon).", "r²SCAN+rVV10 points of a first look at a cluster (first steps chosen on PET-OMat-S v1.0.0, corrected to them), in the DFT code, 4 runs (53 atoms): 101 to 471 s each on 8 vCPUs (AMD EPYC, Intel Xeon).", "r²SCAN+rVV10 points that relax a cluster, in the DFT code, 6 runs (53 atoms): 369 to 1,711 s each on 8 vCPUs (Intel Xeon).", "r²SCAN+rVV10 points that relax a cluster (first steps chosen on PET-OMat-S v1.0.0, corrected to them), in the DFT code (53 atoms): 980 s on 8 vCPUs (Intel Xeon).", "r²SCAN+rVV10 points that relax a cluster (first steps chosen on PET-MAD-S v1.6.0, corrected to them), in the DFT code (53 atoms): 1,436 s on 8 vCPUs (Intel Xeon).", "r²SCAN+rVV10 points that relax a cluster, with the search for lower states, in the DFT code, 2 runs (53 atoms): 1,100 to 3,537 s each on 16 vCPUs (Intel Xeon).", "PBEsol points that relax a cluster, with the search for lower states, in the DFT code, 2 runs (53 atoms): 376 to 972 s each on 16 vCPUs (AMD EPYC 9755, Intel Xeon).", "rev-vdW-DF2 points that relax a cluster, with the search for lower states, in the DFT code, 2 runs (53 atoms): 464 to 1,139 s each on 16 vCPUs (AMD EPYC, Intel Xeon).", "r²SCAN+rVV10 single points of a cluster lifted off its slab, with the search for lower states, in the DFT code, 2 runs (5 atoms): 515 to 1,035 s each on 8 vCPUs (AMD EPYC, Intel Xeon)."]}